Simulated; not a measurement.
{"material": "I4₁/amd ZrSiO₄(110) on P6₃/mmc BaAgP(10-10)", "family": "junctions of semiconductors and insulators", "design": {"substrate": "BaAgP", "film": "ZrSiO4", "fit": 1}, "method": "One abrupt interface between two stoichiometric slabs in vacuum, at 0 K, with the film strained to the substrate. Indices are on the axes of each space group's standard setting. Each crystal was relaxed beforehand in r²SCAN+rVV10 in VASP. The learned potential PET-MAD ranked its faces and endings, and with D3 chose the arrangement, and but for magnetic metals and some other magnets set the film's thinning and inner displacements and each slab's far face, which DFT holds as they are. r²SCAN+rVV10 in our DFT code (PAW, 480 eV, dipole correction) relaxed up to 6 Å on each side of the interface, and the same atoms of each slab alone, for up to three pairs of endings. The values are those of the pair with the highest work of separation less the cost of its two cuts, which is the potential's less what the bare slabs gain in DFT. Band edges are those of the unstrained bulk crystals in HSE06, plus any spin–orbit shift from r²SCAN in VASP, lined up by the atoms' potentials in each slab's middle, and followed to the interface along any field there.", "check_against_measurements": {"summary": "The valence offsets were compared with published measurements on 103 pairs, whatever face was measured, and the conduction offsets on 40, many of them derived from measured gaps. They were 0.91 and 0.93 eV off (root mean square). Half of the valence offsets were within 0.38 eV, but 19 missed by over 1 eV, and the worst by 3.9 eV. Sorted afterwards, those with a face that is said to be made neutral by a partly filled plane, or with a warning of a field, did no better than predicting no change, and those with a gap of over 6 eV were about 1.2 eV off. The work and the dipole are unchecked. About a fifth of the library was added after this comparison: most of its magnets, ordered alloys and semimetals, every crystal of over 24 atoms, and those with Pr, Nd or a noble gas.", "properties": {"valence offset": {"bar": "missed, with a mean error in a change of 0.92 eV, against a bar of 0.35 and 1.76 for predicting no change", "least_change_taken_as_resolved": "0.95 eV"}, "conduction offset": {"bar": "missed, with a mean error in a change of 0.70 eV, against a bar of 0.35 and 1.42 for predicting no change", "least_change_taken_as_resolved": "0.95 eV"}}}, "warnings": ["Nothing tests how far the two crystals would react in time, or whether this interface could be grown. Other faces, endings or oxygen contents can give very different values."], "caution": "Some of these results are doubtful; see the notes after them.", "substrate": {"formula": "BaAgP", "space_group": "P6_3/mmc", "lattice_lengths_A": [4.484, 4.484, 8.865], "face": "(10-10)", "cells_in_the_ending": 1, "outer_planes_before_relaxing": "Ag, P at 1.3 Å, Ba₂ at 2.6 Å", "on_the_relaxed_bare_face": "each element's outermost atom lies at a depth of 0.0 Å for Ag, 0.9 Å for P and 2.2 Å for Ba", "hse06_gap_eV": 0.73, "r2scan_rvv10_gap_without_spin_orbit_coupling_eV": 0.39, "spin_orbit_coupling_included": true, "bare_ionisation_energy_eV": 3.65, "bare_electron_affinity_eV": 2.92}, "film": {"formula": "ZrSiO4", "space_group": "I4_1/amd", "lattice_lengths_A": [6.605, 6.605, 5.99], "face": "(110)", "cells_in_the_ending": 1, "outer_planes_before_relaxing": "O₂, ZrSi at 0.9 Å, O₂ at 1.7 Å, O₂ at 2.3 Å", "on_the_relaxed_bare_face": "each element's outermost atom lies at a depth of 0.0 Å for O, 0.8 Å for Si and 1.0 Å for Zr", "note": "The lattice lengths are the unstrained crystal's, and the bare levels the strained film's.", "hse06_gap_eV": 6.49, "r2scan_rvv10_gap_without_spin_orbit_coupling_eV": 5.27, "spin_orbit_coupling_included": true, "bare_ionisation_energy_eV": 9.27, "bare_electron_affinity_eV": 2.78}, "fit": "3 cells of ZrSiO₄(110) on 2 of BaAgP(10-10), with [1-10] along [1-210], in 79.5 Å² and 216 atoms; the film is strained by −1.3% and −4.0% in the plane and +3.5% along its normal", "values": {"valence_offset_eV": -5.15, "conduction_offset_eV": 0.61, "work_of_separation_J_per_m2": 0.42, "shortest_distance_across_A": 2.29, "interface_dipole_eV": 0.47, "alignment": "straddling (type I), with the lower conduction edge in BaAgP and the higher valence edge in BaAgP"}, "standard_errors": {}, "definitions": {"valence_offset_eV": "The film's valence edge less the substrate's.", "conduction_offset_eV": "The film's conduction edge less the substrate's.", "work_of_separation_J_per_m2": "The energy to part the interface into two relaxed slabs, with the film still strained.", "shortest_distance_across_A": "The shortest distance between an atom of the substrate and one of the film.", "interface_dipole_eV": "How far joining raises the film's levels against the substrate's, from where a common vacuum level puts them."}, "search": ["the learned potential PET-MAD, with D3's dispersion, relaxed 32 placings, and has a work of separation of 0.65 J/m² for this one", "BaAgP ends, before relaxing and in one cell of its face, in Ag, P at 1.3 Å, Ba₂ at 2.6 Å", "ZrSiO₄ ends, before relaxing and in one cell of its face, in O₂, ZrSi at 0.9 Å, O₂ at 1.7 Å, O₂ at 2.3 Å"], "other_endings": [], "bonding": "shortest distance across 2.29 Å (O–Ag, the film's atom first); contacts within 1.17 times their covalent radii and 0.7 Å of both atoms' shortest: O–Ag 2.5 per nm² at 2.29–2.31 Å, O–Ba 5.0 per nm² at 2.71–3.04 Å, Zr–P 2.5 per nm² at 2.82–2.89 Å, Zr–Ag 1.3 per nm² at 3.46 Å", "structure": {"cell_A": [[-8.967, 0.0, 0.0], [-4.484, -8.865, 0.0], [0.0, 0.0, 57.6]], "symbols": "Ag P Ba Ba Ag P Ag P Ba Ba Ag P Ag P Ba Ba Ag P Ag P Ba Ba Ag P Ag P Ba Ba Ag P Ag P Ba Ba P Ag Ag P Ba Ba Ag P Ag P Ba Ba Ag P Ag P Ba Ba Ag P Ag P Ba Ba Ag P Ag P Ba Ba Ag P Ag P Ba Ba P Ag O O Zr Si O O O O Zr Si O O O O Zr Si O O O O Zr Si O O O O Zr Si O O O O Zr Si O O O O Zr Si O O O O Zr Si O O O O Zr Si O O O O Zr Si O O O O Zr Si O O O O Zr Si O O O O Zr Si O O O O Zr Si O O O O Zr Si O O O O Zr Si O O O O Zr Si O O O O Zr Si O O O O Zr Si O O O O Zr Si O O O O Zr Si O O O O Zr Si O O O O Zr Si O O O O Zr Si O O", "substrate_atoms": 72, "positions_from_the_learned_potential_A": [[-6.72, -2.22, 6.93], [-8.97, -2.22, 7.9], [-6.72, -8.83, 9.21], [-6.73, -4.46, 9.21], [-4.49, -2.22, 10.47], [-4.48, -6.64, 10.44], [-6.72, -6.65, 11.79], [-6.73, -2.21, 11.74], [-4.48, 0.0, 13.07], [-8.97, -4.43, 13.07], [-6.73, -2.22, 14.36], [-6.73, -6.65, 14.36], [-8.97, -6.65, 15.66], [-8.97, -2.22, 15.66], [-2.24, 0.0, 16.95], [-6.73, -4.43, 16.95], [-4.48, -2.22, 18.24], [-4.48, -6.65, 18.24], [-6.73, -6.65, 19.54], [-6.73, -2.22, 19.54], [-4.48, 0.0, 20.83], [-8.97, -4.43, 20.83], [-6.73, -2.22, 22.13], [-6.73, -6.65, 22.13], [-8.97, -6.65, 23.42], [-8.97, -2.22, 23.42], [-2.24, 0.0, 24.72], [-6.73, -4.43, 24.72], [-4.48, -2.07, 26.07], [-4.52, -6.65, 25.91], [-7.31, -6.43, 27.58], [-6.71, -2.22, 27.33], [-4.57, -0.9, 29.57], [-8.81, -3.58, 29.56], [-6.69, -5.84, 29.87], [-8.92, -6.67, 30.37], [-2.24, -2.22, 6.93], [-4.48, -2.22, 7.9], [-11.2, -8.83, 9.21], [-11.21, -4.46, 9.21], [-8.97, -2.22, 10.47], [-8.97, -6.64, 10.44], [-11.2, -6.65, 11.79], [-2.24, -2.21, 11.74], [-8.97, 0.0, 13.07], [-4.48, -4.43, 13.07], [-2.24, -2.22, 14.36], [-11.21, -6.65, 14.36], [-4.48, -6.65, 15.66], [-4.48, -2.22, 15.66], [-6.73, 0.0, 16.95], [-11.21, -4.43, 16.95], [-8.97, -2.22, 18.24], [-8.97, -6.65, 18.24], [-11.21, -6.65, 19.54], [-2.24, -2.22, 19.54], [-8.97, 0.0, 20.83], [-4.48, -4.43, 20.83], [-2.24, -2.22, 22.13], [-11.21, -6.65, 22.13], [-4.48, -6.65, 23.42], [-4.48, -2.22, 23.42], [-6.73, 0.0, 24.72], [-11.21, -4.43, 24.72], [-8.96, -2.38, 26.07], [-8.96, -6.62, 25.84], [-10.43, -6.94, 27.67], [-2.23, -2.21, 27.36], [-4.52, -8.77, 28.17], [-4.36, -4.55, 28.17], [-11.16, -7.48, 29.9], [-4.45, -6.66, 30.41], [-3.84, -2.43, 50.67], [-9.55, -2.05, 50.67], [-8.93, -3.72, 49.62], [-8.93, -0.76, 49.86], [-5.39, -2.75, 48.89], [-7.99, -1.73, 48.9], [-5.81, -0.34, 48.14], [-7.57, -4.14, 48.14], [-6.69, -2.24, 47.31], [-2.21, -2.24, 47.28], [-7.53, -0.35, 46.41], [-5.86, -4.13, 46.41], [-8.1, -2.66, 45.77], [-5.29, -1.82, 45.76], [-8.93, -0.76, 44.88], [-8.94, -3.72, 44.88], [-9.78, -2.66, 44.0], [-3.61, -1.82, 44.0], [-5.85, -3.3, 43.34], [-7.54, -1.18, 43.35], [-2.21, -2.24, 42.46], [-6.69, -2.24, 42.47], [-7.53, -3.3, 41.58], [-5.85, -1.18, 41.58], [-3.61, -2.66, 40.93], [-9.78, -1.82, 40.93], [-4.45, -0.76, 40.05], [-8.94, -0.76, 40.05], [-5.29, -2.66, 39.17], [-8.09, -1.82, 39.17], [-5.85, -0.34, 38.51], [-7.54, -4.14, 38.51], [-6.69, -2.24, 37.63], [-2.21, -2.24, 37.63], [-7.53, -0.35, 36.75], [-5.86, -4.13, 36.75], [-8.05, -2.67, 36.05], [-5.34, -1.81, 36.05], [-8.89, -0.76, 35.24], [-8.86, -3.75, 35.2], [-9.67, -2.69, 34.28], [-3.72, -1.79, 34.28], [-5.79, -3.32, 33.51], [-7.6, -1.16, 33.52], [-11.2, -8.07, 32.79], [-6.69, -2.24, 32.65], [-7.51, -3.38, 31.82], [-5.87, -1.1, 31.83], [-8.32, -5.38, 50.67], [-5.07, -5.0, 50.67], [-4.45, -6.67, 49.62], [-4.45, -3.72, 49.86], [-9.88, -5.7, 48.89], [-3.51, -4.69, 48.9], [-10.3, -3.29, 48.14], [-12.05, -7.1, 48.14], [-11.18, -5.2, 47.31], [-6.69, -5.19, 47.28], [-3.05, -3.3, 46.41], [-10.34, -7.09, 46.41], [-3.62, -5.61, 45.77], [-9.77, -4.78, 45.76], [-4.45, -3.72, 44.88], [-4.45, -6.67, 44.88], [-5.29, -5.62, 44.0], [-8.09, -4.78, 44.0], [-10.33, -6.25, 43.34], [-3.05, -4.14, 43.35], [-6.69, -5.2, 42.46], [-11.18, -5.2, 42.47], [-12.02, -6.25, 41.58], [-10.34, -4.14, 41.58], [-8.1, -5.62, 40.93], [-5.29, -4.77, 40.93], [-8.93, -3.72, 40.05], [-4.45, -3.72, 40.05], [-9.78, -5.62, 39.17], [-3.61, -4.78, 39.17], [-10.33, -3.3, 38.51], [-12.02, -7.09, 38.51], [-11.18, -5.2, 37.63], [-6.69, -5.2, 37.63], [-3.06, -3.28, 36.73], [-10.35, -7.1, 36.71], [-3.62, -5.61, 36.08], [-9.76, -4.79, 36.03], [-4.5, -3.72, 35.24], [-4.45, -6.67, 35.21], [-5.33, -5.6, 34.37], [-8.01, -4.81, 34.31], [-10.17, -6.16, 33.48], [-2.97, -4.1, 33.83], [-2.21, -2.24, 33.04], [-11.2, -5.1, 32.77], [-3.24, -6.22, 32.26], [-10.67, -3.89, 31.78], [-12.81, -8.34, 50.67], [-9.55, -7.96, 50.67], [-4.45, -0.76, 49.62], [-8.93, -6.67, 49.86], [-5.39, -8.66, 48.89], [-7.99, -7.64, 48.9], [-5.81, -6.25, 48.14], [-3.08, -1.19, 48.14], [-6.69, -8.15, 47.31], [-11.18, -8.15, 47.28], [-7.53, -6.26, 46.41], [-1.37, -1.18, 46.41], [-8.1, -8.57, 45.77], [-5.29, -7.73, 45.76], [-8.93, -6.67, 44.88], [-4.45, -0.76, 44.88], [-9.78, -8.57, 44.0], [-12.57, -7.73, 44.0], [-1.36, -0.34, 43.34], [-7.54, -7.09, 43.35], [-11.18, -8.15, 42.46], [-6.69, -8.15, 42.47], [-3.05, -0.34, 41.58], [-5.85, -7.09, 41.58], [-12.58, -8.57, 40.93], [-9.78, -7.73, 40.93], [-4.45, -6.67, 40.05], [-8.94, -6.67, 40.05], [-5.29, -8.57, 39.17], [-8.09, -7.73, 39.17], [-5.85, -6.25, 38.51], [-3.05, -1.18, 38.51], [-6.69, -8.15, 37.63], [-11.18, -8.15, 37.63], [-7.52, -6.25, 36.72], [-1.37, -1.2, 36.72], [-8.11, -8.56, 36.04], [-5.29, -7.74, 36.08], [-8.93, -6.67, 35.19], [-4.53, -0.73, 35.2], [-9.86, -8.53, 34.32], [-12.54, -7.75, 34.37], [-1.44, -0.38, 33.83], [-7.7, -7.18, 33.48], [-6.67, -5.28, 32.79], [-6.67, -8.24, 32.77], [-2.72, -0.59, 31.78], [-5.67, -7.12, 32.25]], "relaxed_positions_A": [[-6.72, -2.22, 6.93], [-8.97, -2.22, 7.9], [-6.72, -8.83, 9.21], [-6.73, -4.46, 9.21], [-4.49, -2.22, 10.47], [-4.48, -6.64, 10.44], [-6.72, -6.65, 11.79], [-6.73, -2.21, 11.74], [-4.48, 0.0, 13.07], [-8.97, -4.43, 13.07], [-6.73, -2.22, 14.36], [-6.73, -6.65, 14.36], [-8.97, -6.65, 15.66], [-8.97, -2.22, 15.66], [-2.24, 0.0, 16.95], [-6.73, -4.43, 16.95], [-4.48, -2.22, 18.24], [-4.48, -6.65, 18.24], [-6.73, -6.65, 19.54], [-6.73, -2.22, 19.54], [-4.48, 0.0, 20.83], [-8.97, -4.43, 20.83], [-6.73, -2.22, 22.13], [-6.73, -6.65, 22.13], [-8.97, -6.65, 23.42], [-8.97, -2.22, 23.42], [-2.24, 0.0, 24.72], [-6.73, -4.43, 24.72], [-4.47, -2.1, 26.03], [-4.58, -6.65, 25.95], [-7.14, -6.45, 27.5], [-6.69, -2.22, 27.33], [-4.55, -0.91, 29.45], [-8.8, -3.63, 29.38], [-6.67, -5.83, 29.87], [-8.87, -6.68, 30.45], [-2.24, -2.22, 6.93], [-4.48, -2.22, 7.9], [-11.2, -8.83, 9.21], [-11.21, -4.46, 9.21], [-8.97, -2.22, 10.47], [-8.97, -6.64, 10.44], [-11.2, -6.65, 11.79], [-2.24, -2.21, 11.74], [-8.97, 0.0, 13.07], [-4.48, -4.43, 13.07], [-2.24, -2.22, 14.36], [-11.21, -6.65, 14.36], [-4.48, -6.65, 15.66], [-4.48, -2.22, 15.66], [-6.73, 0.0, 16.95], [-11.21, -4.43, 16.95], [-8.97, -2.22, 18.24], [-8.97, -6.65, 18.24], [-11.21, -6.65, 19.54], [-2.24, -2.22, 19.54], [-8.97, 0.0, 20.83], [-4.48, -4.43, 20.83], [-2.24, -2.22, 22.13], [-11.21, -6.65, 22.13], [-4.48, -6.65, 23.42], [-4.48, -2.22, 23.42], [-6.73, 0.0, 24.72], [-11.21, -4.43, 24.72], [-8.95, -2.34, 26.02], [-8.95, -6.58, 25.88], [-10.35, -6.95, 27.74], [-2.21, -2.2, 27.37], [-4.49, -8.8, 28.17], [-4.3, -4.54, 28.15], [-11.11, -7.51, 29.97], [-4.42, -6.64, 30.35], [-3.83, -2.45, 50.62], [-9.55, -2.07, 50.62], [-8.93, -3.74, 49.57], [-8.93, -0.78, 49.82], [-5.39, -2.77, 48.85], [-7.98, -1.75, 48.85], [-5.81, -0.36, 48.09], [-7.56, -4.16, 48.1], [-6.69, -2.26, 47.27], [-2.2, -2.26, 47.23], [-7.52, -0.37, 46.37], [-5.85, -4.15, 46.37], [-8.1, -2.68, 45.72], [-5.28, -1.84, 45.72], [-8.93, -0.78, 44.84], [-8.93, -3.74, 44.84], [-9.77, -2.68, 43.96], [-3.6, -1.84, 43.96], [-5.84, -3.32, 43.3], [-7.53, -1.2, 43.3], [-2.2, -2.26, 42.42], [-6.69, -2.26, 42.42], [-7.53, -3.32, 41.54], [-5.85, -1.2, 41.54], [-3.61, -2.68, 40.89], [-9.77, -1.84, 40.89], [-4.44, -0.78, 40.0], [-8.93, -0.78, 40.0], [-5.29, -2.68, 39.12], [-8.08, -1.84, 39.13], [-5.84, -0.36, 38.47], [-7.53, -4.16, 38.47], [-6.69, -2.26, 37.59], [-2.2, -2.26, 37.59], [-7.53, -0.37, 36.73], [-5.84, -4.14, 36.73], [-8.04, -2.69, 36.03], [-5.34, -1.83, 36.03], [-8.88, -0.78, 35.18], [-8.85, -3.77, 35.16], [-9.67, -2.69, 34.28], [-3.7, -1.82, 34.28], [-5.77, -3.34, 33.48], [-7.6, -1.19, 33.49], [-11.19, -8.1, 32.73], [-6.69, -2.26, 32.6], [-7.51, -3.41, 31.8], [-5.86, -1.12, 31.81], [-8.32, -5.4, 50.62], [-5.06, -5.02, 50.62], [-4.45, -6.69, 49.57], [-4.45, -3.74, 49.82], [-9.87, -5.72, 48.85], [-3.5, -4.71, 48.85], [-10.29, -3.31, 48.09], [-12.05, -7.12, 48.1], [-11.17, -5.21, 47.27], [-6.69, -5.21, 47.23], [-3.04, -3.32, 46.37], [-10.33, -7.1, 46.37], [-3.61, -5.63, 45.72], [-9.77, -4.8, 45.72], [-4.44, -3.74, 44.84], [-4.45, -6.69, 44.84], [-5.29, -5.63, 43.96], [-8.08, -4.79, 43.96], [-10.33, -6.27, 43.3], [-3.05, -4.16, 43.3], [-6.69, -5.22, 42.42], [-11.17, -5.21, 42.42], [-12.01, -6.27, 41.54], [-10.33, -4.16, 41.54], [-8.09, -5.63, 40.89], [-5.29, -4.79, 40.89], [-8.93, -3.74, 40.0], [-4.45, -3.74, 40.0], [-9.77, -5.63, 39.12], [-3.6, -4.79, 39.13], [-10.33, -3.32, 38.47], [-12.01, -7.11, 38.47], [-11.17, -5.22, 37.59], [-6.69, -5.21, 37.59], [-3.06, -3.31, 36.71], [-10.34, -7.11, 36.7], [-3.61, -5.64, 36.06], [-9.75, -4.8, 36.03], [-4.5, -3.74, 35.18], [-4.45, -6.69, 35.17], [-5.32, -5.6, 34.34], [-8.01, -4.83, 34.29], [-10.16, -6.18, 33.49], [-2.95, -4.11, 33.82], [-2.2, -2.26, 32.98], [-11.2, -5.13, 32.76], [-3.25, -6.24, 32.29], [-10.66, -3.91, 31.77], [-12.8, -8.36, 50.62], [-9.55, -7.98, 50.62], [-4.45, -0.78, 49.57], [-8.93, -6.69, 49.82], [-5.39, -8.68, 48.85], [-7.98, -7.66, 48.85], [-5.81, -6.27, 48.09], [-3.08, -1.21, 48.1], [-6.69, -8.17, 47.27], [-11.17, -8.17, 47.23], [-7.52, -6.28, 46.37], [-1.37, -1.2, 46.37], [-8.1, -8.58, 45.72], [-5.28, -7.75, 45.72], [-8.93, -6.69, 44.84], [-4.45, -0.78, 44.84], [-9.77, -8.59, 43.96], [-12.57, -7.75, 43.96], [-1.36, -0.36, 43.3], [-7.53, -7.11, 43.3], [-11.17, -8.17, 42.42], [-6.69, -8.17, 42.42], [-3.04, -0.36, 41.54], [-5.85, -7.11, 41.54], [-12.57, -8.59, 40.89], [-9.77, -7.75, 40.89], [-4.44, -6.69, 40.0], [-8.93, -6.69, 40.0], [-5.29, -8.59, 39.12], [-8.08, -7.75, 39.13], [-5.84, -6.27, 38.47], [-3.05, -1.2, 38.47], [-6.69, -8.17, 37.59], [-11.17, -8.17, 37.59], [-7.52, -6.27, 36.7], [-1.35, -1.21, 36.71], [-8.11, -8.59, 36.03], [-5.29, -7.75, 36.06], [-8.93, -6.69, 35.14], [-4.51, -0.75, 35.17], [-9.85, -8.55, 34.3], [-12.54, -7.79, 34.36], [-1.44, -0.41, 33.8], [-7.69, -7.21, 33.48], [-6.66, -5.29, 32.71], [-6.66, -8.26, 32.75], [-2.73, -0.61, 31.77], [-5.66, -7.15, 32.24]], "largest_force_eV_per_A": 0.078}, "notes_on_the_results": {"warnings": ["The joined cell has rearranged, moving an atom of Ba in BaAgP by 1.3 Å, and another search could end elsewhere."]}, "run_times": ["structure search with the learned potential PET-MAD and D3 (216 atoms): 723 s on 16 vCPUs (AMD EPYC).", "r²SCAN+rVV10 potentials and edges of a bulk crystal in our DFT code, 2 runs (6 to 12 atoms): 5 to 8 s each on 16 vCPUs (AMD EPYC).", "HSE06 band edges of a bulk crystal in our DFT code, 2 runs (6 to 12 atoms): 8 to 9 s each on 16 vCPUs (AMD EPYC).", "r²SCAN+rVV10 relaxation of a slab in our DFT code, 3 runs (72 to 216 atoms): 67 to 680 s each on 16 vCPUs (AMD EPYC).", "r²SCAN+rVV10 single point of a slab in our DFT code (216 atoms): 387 s on 60 vCPUs (Intel Xeon).", "r²SCAN+rVV10 single point of a slab in our DFT code, 2 runs (72 to 144 atoms): 114 to 132 s each on 16 vCPUs (AMD EPYC)."]}